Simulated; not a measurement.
{"series": "Interstitials at the coherent twin boundary on (1 0 -1 2) in hcp Ru", "what_changes": "the guest", "about": "These values are gathered from the members' own records, and the series may have further members that aren't given here. A pair of members is compared in the methods that have both. The methods disagree on it if two put it in opposite orders, each by more than any stated margin, and it's otherwise too close to tell if one is within that margin. Signs are counted likewise. A percentage is null where the mean size is within the margin. Agreement between methods doesn't show that they're right.", "quantities": [{"quantity": "the segregation energy on the lowest site found in the fault's own layers, in eV", "methods_and_checks": ["Each energy is against a site far from the fault, and is negative where the fault binds the guest. r²SCAN relaxed a member in the DFT code, with plane waves and PAW, and any other functional is a single point on that structure, scaled to its own volume but for HSE06 and TASK. These segregation energies haven't been checked against measurements."], "members": [{"member": "interstitial H", "r2SCAN": -0.11, "PBEsol": -0.122, "RPBE": -0.099}, {"member": "interstitial B", "note": "From 1 of the 5 starts whole atomic planes slid, which moved or undid the fault. This cell's dense sheet of guests can bring that about, but a lone guest couldn't, so what slid is left out.", "r2SCAN": -0.981, "PBEsol": -1.022, "RPBE": -0.887}, {"member": "interstitial C", "r2SCAN": -0.854, "PBEsol": -0.865, "RPBE": -0.74}, {"member": "interstitial N", "r2SCAN": -1.095, "PBEsol": -1.081, "RPBE": -0.995}, {"member": "interstitial O", "note": "From 1 of the 6 starts whole atomic planes slid, which moved or undid the fault. This cell's dense sheet of guests can bring that about, but a lone guest couldn't, so what slid is left out.", "r2SCAN": -1.221, "PBEsol": -1.269, "RPBE": -1.117}, {"member": "interstitial F", "r2SCAN": -1.962, "PBEsol": -2.058, "RPBE": -1.926}], "agreement": {"margin": 0.01, "all methods": {"on_each_member's_sign": {"agree": 6, "disagree": 0}, "on_each_pair's_order": {"agree": 15, "disagree": 0}}, "PBEsol against r2SCAN": {"on_each_member's_sign": {"agree": 6, "disagree": 0}, "on_each_pair's_order": {"agree": 15, "disagree": 0}, "mean_difference": -0.0323, "mean_absolute_difference_as_percent_of_the_mean_size": 3.6, "mean_absolute_difference_in_changes_between_members_as_percent_of_their_mean_size": 6.6}, "RPBE against r2SCAN": {"on_each_member's_sign": {"agree": 6, "disagree": 0}, "on_each_pair's_order": {"agree": 15, "disagree": 0}, "mean_difference": 0.0765, "mean_absolute_difference_as_percent_of_the_mean_size": 7.4, "mean_absolute_difference_in_changes_between_members_as_percent_of_their_mean_size": 6.9}}}]}